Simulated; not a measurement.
{"material": "I4/mmm Ca₄As₂O(001) on I-43d Bi₄Ge₃O₁₂(100)", "family": "junctions of semiconductors and insulators", "design": {"substrate": "Bi4Ge3O12", "film": "Ca4As2O", "fit": 1}, "method": "One abrupt interface between two stoichiometric slabs in vacuum, at 0 K, with the film strained to the substrate. Indices are on the axes of each space group's standard setting. Each crystal was relaxed beforehand in r²SCAN+rVV10 in VASP. The learned potential PET-MAD ranked its faces and endings, and with D3 chose the arrangement, and but for magnetic metals and some other magnets set the film's thinning and inner displacements and each slab's far face, which DFT holds as they are. r²SCAN+rVV10 in our DFT code (PAW, 480 eV, dipole correction) relaxed up to 6 Å on each side of the interface, and the same atoms of each slab alone, for up to three pairs of endings. The values are those of the pair with the highest work of separation less the cost of its two cuts, which is the potential's less what the bare slabs gain in DFT. Band edges are those of the unstrained bulk crystals in HSE06, plus any spin–orbit shift from r²SCAN in VASP, lined up by the atoms' potentials in each slab's middle, and followed to the interface along any field there.", "check_against_measurements": {"summary": "The valence offsets were compared with published measurements on 103 pairs, whatever face was measured, and the conduction offsets on 40, many of them derived from measured gaps. They were 0.91 and 0.93 eV off (root mean square). Half of the valence offsets were within 0.38 eV, but 19 missed by over 1 eV, and the worst by 3.9 eV. Sorted afterwards, those with a face that is said to be made neutral by a partly filled plane, or with a warning of a field, did no better than predicting no change, and those with a gap of over 6 eV were about 1.2 eV off. The work and the dipole are unchecked. About a fifth of the library was added after this comparison: most of its magnets, ordered alloys and semimetals, every crystal of over 24 atoms, and those with Pr, Nd or a noble gas.", "properties": {"valence offset": {"bar": "missed, with a mean error in a change of 0.92 eV, against a bar of 0.35 and 1.76 for predicting no change", "least_change_taken_as_resolved": "0.95 eV"}, "conduction offset": {"bar": "missed, with a mean error in a change of 0.70 eV, against a bar of 0.35 and 1.42 for predicting no change", "least_change_taken_as_resolved": "0.95 eV"}}}, "warnings": ["Only those faces of Bi₄Ge₃O₁₂ that have small cells were tried, so it may have one of lower energy.", "Nothing tests how far the two crystals would react in time, or whether this interface could be grown. Other faces, endings or oxygen contents can give very different values."], "caution": "Some of these results are doubtful; see the notes after them.", "substrate": {"formula": "Bi4Ge3O12", "space_group": "I-43d", "lattice_lengths_A": [10.468, 10.468, 10.468], "face": "(100)", "cells_in_the_ending": 1, "outer_planes_before_relaxing": "O, Ge at 1.3 Å, O₂ at 1.7 Å, Bi₂O₂ at 2.1 Å (the cut goes through a plane of GeO₄, and leaves it partly filled, with O)", "on_the_relaxed_bare_face": "each element's outermost atom lies at a depth of 0.0 Å for O, 1.6 Å for Ge and 2.6 Å for Bi", "r2scan_rvv10_gap_without_spin_orbit_coupling_eV": 4.15, "spin_orbit_coupling_included": true, "bare_ionisation_energy_eV": 8.37}, "film": {"formula": "Ca4As2O", "space_group": "I4/mmm", "lattice_lengths_A": [4.53, 4.53, 15.358], "face": "(001)", "cells_in_the_ending": 1, "outer_planes_before_relaxing": "Ca, As at 0.5 Å, Ca₂O at 2.6 Å", "on_the_relaxed_bare_face": "each element's outermost atom lies at a depth of 0.0 Å for Ca, 0.4 Å for As and 2.4 Å for O", "note": "The lattice lengths are the unstrained crystal's, and the bare levels the strained film's.", "r2scan_rvv10_gap_without_spin_orbit_coupling_eV": 1.55, "spin_orbit_coupling_included": true, "bare_ionisation_energy_eV": 4.15}, "fit": "5 cells of Ca₄As₂O(001) on 1 of Bi₄Ge₃O₁₂(100), with [120] along [001], in 109.6 Å² and 238 atoms; the film is strained by +3.3% and +3.3% in the plane and −1.4% along its normal", "values": {"valence_offset_eV": 2.61, "work_of_separation_J_per_m2": 1.65, "shortest_distance_across_A": 2.12, "interface_dipole_eV": -1.61, "alignment": "between types I and II, as the two conduction edges are nearly level"}, "standard_errors": {}, "definitions": {"valence_offset_eV": "The film's valence edge less the substrate's.", "work_of_separation_J_per_m2": "The energy to part the interface into two relaxed slabs, with the film still strained.", "shortest_distance_across_A": "The shortest distance between an atom of the substrate and one of the film.", "interface_dipole_eV": "How far joining raises the film's levels against the substrate's, from where a common vacuum level puts them."}, "search": ["the learned potential PET-MAD, with D3's dispersion, relaxed 32 placings, and has a work of separation of 1.71 J/m² for this one", "Bi₄Ge₃O₁₂ ends, before relaxing and in one cell of its face, in O, Ge at 1.3 Å, O₂ at 1.7 Å, Bi₂O₂ at 2.1 Å (the cut goes through a plane of GeO₄, and leaves it partly filled, with O)", "Ca₄As₂O ends, before relaxing and in one cell of its face, in Ca, As at 0.5 Å, Ca₂O at 2.6 Å"], "bonding": "shortest distance across 2.12 Å (Ca–O, the film's atom first); contacts within 1.17 times their covalent radii and 0.7 Å of both atoms' shortest: Ca–O 9.1 per nm² at 2.12–2.62 Å, As–Ge 0.9 per nm² at 2.34 Å, As–Bi 2.7 per nm² at 2.63–3.08 Å", "structure": {"cell_A": [[10.468, 0.0, 0.0], [0.0, 10.468, 0.0], [0.0, 0.0, 56.0]], "symbols": "O Ge O O O O Bi Bi Ge O O O Bi Bi O O O O Ge Ge O O O O Bi Bi Ge O O O O Bi Bi O O O O Ge Ge O O O O Bi Bi Ge O O O O Bi Bi O O O O Ge Ge O O O O Bi Bi Ge O O O O Bi Bi O O O O Ge Ge O O O O Bi Bi Ge O O O O Bi Bi O O O O Ge Ge O O O O Bi Bi Ge O O O O Bi Bi O O O O Ge Ge O O O O Bi Bi Ge O O O Bi Bi O O O O Ge O Ca As Ca Ca O As Ca Ca As Ca Ca O As Ca Ca As Ca Ca O As Ca Ca As Ca Ca O As Ca Ca As Ca Ca O As Ca Ca As Ca Ca O As Ca Ca As Ca Ca O As Ca Ca As Ca Ca O As Ca Ca As Ca Ca O As Ca Ca As Ca Ca O As Ca Ca As Ca Ca O As Ca Ca As Ca Ca O As Ca Ca As Ca Ca O As Ca Ca As Ca Ca O As Ca Ca As Ca Ca O As Ca", "substrate_atoms": 133, "positions_from_the_learned_potential_A": [[9.67, 2.54, 7.23], [9.35, 2.39, 8.82], [1.53, 1.19, 9.82], [3.26, 8.94, 9.38], [7.12, 9.29, 10.29], [8.3, 1.27, 9.62], [9.12, 9.41, 9.86], [6.04, 0.76, 9.87], [2.52, 10.26, 10.25], [10.04, 3.36, 10.12], [5.94, 2.96, 10.2], [9.26, 7.38, 10.51], [1.59, 3.17, 10.8], [3.13, 7.12, 10.86], [4.11, 5.18, 10.59], [1.28, 5.75, 10.85], [1.41, 9.27, 11.22], [3.94, 0.55, 11.07], [10.34, 6.53, 11.56], [5.18, 4.01, 11.33], [9.27, 10.02, 11.9], [6.51, 0.93, 11.99], [9.12, 5.56, 12.4], [6.5, 4.78, 12.26], [7.01, 6.95, 12.37], [8.54, 3.48, 12.36], [7.82, 0.04, 12.77], [0.58, 7.41, 12.92], [4.26, 3.14, 12.62], [0.4, 3.26, 12.71], [4.77, 7.24, 12.71], [4.32, 0.97, 13.16], [0.82, 9.57, 13.25], [2.17, 1.36, 13.23], [2.98, 9.21, 13.49], [7.2, 9.11, 13.65], [8.5, 1.34, 13.74], [3.91, 7.88, 14.11], [1.31, 2.62, 14.1], [7.11, 6.54, 14.49], [8.59, 3.93, 14.49], [2.21, 3.93, 14.83], [3.02, 6.54, 14.83], [4.36, 4.36, 14.97], [0.88, 6.11, 14.97], [7.85, 5.23, 15.4], [4.83, 8.59, 15.4], [0.4, 1.87, 15.4], [0.74, 8.25, 15.4], [4.49, 2.21, 15.4], [6.97, 8.73, 15.83], [8.73, 1.74, 15.83], [9.16, 10.07, 15.97], [6.54, 0.4, 15.97], [6.54, 4.49, 16.31], [9.16, 5.98, 16.31], [5.23, 1.31, 16.71], [0.0, 9.16, 16.71], [3.93, 4.49, 17.11], [1.31, 5.98, 17.11], [3.93, 0.4, 17.45], [1.31, 10.07, 17.45], [1.74, 1.74, 17.59], [3.49, 8.73, 17.59], [2.62, 5.23, 18.02], [5.98, 2.21, 18.02], [9.73, 8.25, 18.02], [5.64, 8.59, 18.02], [10.07, 1.87, 18.02], [9.59, 6.11, 18.45], [6.11, 4.36, 18.45], [7.45, 6.54, 18.58], [8.25, 3.93, 18.58], [1.87, 3.93, 18.92], [3.36, 6.54, 18.92], [9.16, 2.62, 19.33], [6.54, 7.85, 19.33], [1.87, 1.31, 19.73], [3.36, 9.16, 19.73], [7.45, 9.16, 20.07], [8.25, 1.31, 20.07], [9.59, 9.59, 20.2], [6.11, 0.88, 20.2], [2.62, 10.47, 20.63], [10.07, 3.36, 20.63], [5.64, 7.11, 20.63], [5.98, 3.02, 20.63], [9.73, 7.45, 20.63], [1.74, 3.49, 21.07], [3.49, 6.97, 21.07], [3.93, 4.83, 21.2], [1.31, 5.64, 21.2], [1.33, 9.81, 21.62], [3.9, 0.73, 21.59], [10.46, 6.55, 21.9], [5.25, 3.94, 21.95], [9.15, 9.71, 22.36], [6.56, 0.87, 22.36], [9.3, 5.61, 22.81], [6.64, 4.85, 22.49], [6.95, 7.03, 22.88], [8.71, 3.5, 22.75], [7.8, 10.42, 23.24], [0.82, 7.5, 23.12], [4.53, 3.03, 23.28], [0.43, 3.37, 23.5], [4.82, 7.02, 23.42], [4.4, 0.95, 23.64], [0.91, 9.59, 23.71], [2.21, 1.27, 24.13], [3.03, 9.09, 23.99], [6.85, 9.18, 24.01], [8.62, 1.07, 24.3], [4.01, 7.84, 24.74], [1.27, 2.58, 24.84], [7.28, 6.55, 24.92], [8.01, 3.85, 24.73], [2.16, 3.82, 25.79], [3.13, 6.61, 25.73], [4.7, 4.56, 26.4], [1.12, 5.86, 24.86], [8.16, 5.33, 25.81], [4.81, 8.56, 26.13], [0.26, 1.97, 26.16], [0.48, 7.64, 25.9], [6.99, 8.98, 26.49], [8.13, 2.12, 26.19], [9.36, 9.2, 27.46], [6.47, 0.71, 26.63], [6.96, 4.48, 26.9], [9.93, 4.96, 26.1], [9.95, 7.56, 27.37], [8.38, 6.69, 27.17], [7.65, 5.5, 48.77], [6.6, 8.65, 48.38], [5.56, 6.56, 46.31], [8.7, 7.6, 46.31], [7.65, 5.51, 46.36], [6.6, 8.65, 44.26], [7.65, 5.51, 43.73], [6.61, 8.65, 41.33], [7.65, 5.51, 40.8], [8.7, 7.6, 38.74], [5.56, 6.56, 38.74], [6.61, 8.65, 38.74], [5.56, 1.32, 36.68], [6.61, 8.65, 36.15], [7.65, 5.51, 33.75], [6.61, 8.65, 33.22], [5.5, 6.6, 31.26], [8.74, 7.66, 31.16], [7.63, 5.51, 31.22], [6.34, 8.56, 29.24], [5.46, 1.06, 28.58], [9.75, 9.69, 48.77], [8.7, 2.37, 48.38], [7.65, 0.28, 46.31], [0.32, 1.32, 46.31], [9.74, 9.7, 46.36], [8.7, 2.37, 44.26], [9.75, 9.7, 43.73], [8.7, 2.37, 41.33], [9.75, 9.7, 40.8], [0.32, 1.32, 38.74], [7.65, 0.27, 38.74], [8.7, 2.37, 38.74], [7.65, 5.51, 36.68], [8.7, 2.37, 36.15], [9.75, 9.7, 33.75], [8.7, 2.37, 33.22], [7.71, 0.23, 31.07], [0.35, 1.32, 31.2], [9.76, 9.71, 31.45], [8.81, 2.45, 29.2], [7.49, 5.5, 28.83], [3.47, 7.6, 48.77], [2.42, 0.28, 48.38], [1.37, 8.65, 46.31], [4.51, 9.7, 46.31], [3.46, 7.6, 46.36], [2.42, 0.27, 44.26], [3.46, 7.6, 43.73], [2.42, 0.28, 41.33], [3.47, 7.6, 40.8], [4.51, 9.7, 38.74], [1.37, 8.65, 38.74], [2.42, 0.27, 38.74], [1.37, 3.42, 36.68], [2.42, 0.27, 36.15], [3.46, 7.6, 33.75], [2.42, 0.27, 33.22], [1.39, 8.7, 31.14], [4.48, 9.67, 31.26], [3.44, 7.57, 31.48], [2.62, 0.2, 29.14], [0.7, 3.82, 27.64], [5.56, 1.32, 48.77], [4.51, 4.47, 48.38], [3.46, 2.37, 46.31], [6.6, 3.42, 46.31], [5.56, 1.32, 46.36], [4.51, 4.46, 44.26], [5.56, 1.32, 43.73], [4.51, 4.46, 41.33], [5.56, 1.32, 40.8], [6.61, 3.42, 38.74], [3.46, 2.37, 38.74], [4.51, 4.46, 38.74], [3.46, 7.6, 36.68], [4.51, 4.46, 36.15], [5.56, 1.32, 33.75], [4.51, 4.46, 33.22], [3.4, 2.34, 31.12], [6.64, 3.35, 31.24], [5.57, 1.33, 31.16], [4.4, 4.48, 29.02], [3.54, 7.91, 27.91], [1.37, 3.41, 48.77], [0.32, 6.56, 48.38], [9.75, 4.46, 46.31], [2.41, 5.51, 46.31], [1.37, 3.42, 46.36], [0.32, 6.56, 44.26], [1.37, 3.41, 43.73], [0.32, 6.56, 41.33], [1.37, 3.41, 40.8], [2.42, 5.51, 38.74], [9.75, 4.46, 38.74], [0.32, 6.55, 38.74], [9.75, 9.7, 36.68], [0.32, 6.56, 36.15], [1.37, 3.42, 33.75], [0.33, 6.55, 33.22], [9.78, 4.44, 31.24], [2.41, 5.52, 31.2], [1.39, 3.43, 31.46], [0.5, 6.53, 29.21], [0.2, 0.39, 27.73]], "relaxed_positions_A": [[9.67, 2.54, 7.23], [9.35, 2.39, 8.82], [1.53, 1.19, 9.82], [3.26, 8.94, 9.38], [7.12, 9.29, 10.29], [8.3, 1.27, 9.62], [9.12, 9.41, 9.86], [6.04, 0.76, 9.87], [2.52, 10.26, 10.25], [10.04, 3.36, 10.12], [5.94, 2.96, 10.2], [9.26, 7.38, 10.51], [1.59, 3.17, 10.8], [3.13, 7.12, 10.86], [4.11, 5.18, 10.59], [1.28, 5.75, 10.85], [1.41, 9.27, 11.22], [3.94, 0.55, 11.07], [10.34, 6.53, 11.56], [5.18, 4.01, 11.33], [9.27, 10.02, 11.9], [6.51, 0.93, 11.99], [9.12, 5.56, 12.4], [6.5, 4.78, 12.26], [7.01, 6.95, 12.37], [8.54, 3.48, 12.36], [7.82, 0.04, 12.77], [0.58, 7.41, 12.92], [4.26, 3.14, 12.62], [0.4, 3.26, 12.71], [4.77, 7.24, 12.71], [4.32, 0.97, 13.16], [0.82, 9.57, 13.25], [2.17, 1.36, 13.23], [2.98, 9.21, 13.49], [7.2, 9.11, 13.65], [8.5, 1.34, 13.74], [3.91, 7.88, 14.11], [1.31, 2.62, 14.1], [7.11, 6.54, 14.49], [8.59, 3.93, 14.49], [2.21, 3.93, 14.83], [3.02, 6.54, 14.83], [4.36, 4.36, 14.97], [0.88, 6.11, 14.97], [7.85, 5.23, 15.4], [4.83, 8.59, 15.4], [0.4, 1.87, 15.4], [0.74, 8.25, 15.4], [4.49, 2.21, 15.4], [6.97, 8.73, 15.83], [8.73, 1.74, 15.83], [9.16, 10.07, 15.97], [6.54, 0.4, 15.97], [6.54, 4.49, 16.31], [9.16, 5.98, 16.31], [5.23, 1.31, 16.71], [0.0, 9.16, 16.71], [3.93, 4.49, 17.11], [1.31, 5.98, 17.11], [3.93, 0.4, 17.45], [1.31, 10.07, 17.45], [1.74, 1.74, 17.59], [3.49, 8.73, 17.59], [2.62, 5.23, 18.02], [5.98, 2.21, 18.02], [9.73, 8.25, 18.02], [5.64, 8.59, 18.02], [10.07, 1.87, 18.02], [9.59, 6.11, 18.45], [6.11, 4.36, 18.45], [7.45, 6.54, 18.58], [8.25, 3.93, 18.58], [1.87, 3.93, 18.92], [3.36, 6.54, 18.92], [9.16, 2.62, 19.33], [6.54, 7.85, 19.33], [1.87, 1.31, 19.73], [3.36, 9.16, 19.73], [7.45, 9.16, 20.07], [8.25, 1.31, 20.07], [9.59, 9.59, 20.2], [6.11, 0.88, 20.2], [2.62, 10.47, 20.63], [10.07, 3.36, 20.63], [5.64, 7.11, 20.63], [5.98, 3.02, 20.63], [9.73, 7.45, 20.63], [1.74, 3.49, 21.07], [3.49, 6.97, 21.07], [3.93, 4.83, 21.2], [1.31, 5.64, 21.2], [1.33, 9.82, 21.62], [3.9, 0.72, 21.59], [10.46, 6.54, 21.91], [5.26, 3.94, 21.96], [9.14, 9.71, 22.33], [6.58, 0.91, 22.33], [9.3, 5.6, 22.8], [6.65, 4.85, 22.47], [6.96, 7.05, 22.87], [8.7, 3.5, 22.76], [7.78, 10.41, 23.21], [0.82, 7.51, 23.1], [4.51, 3.03, 23.26], [0.43, 3.32, 23.47], [4.82, 7.02, 23.37], [4.4, 0.94, 23.66], [0.93, 9.57, 23.73], [2.23, 1.26, 24.15], [3.03, 9.06, 23.99], [6.78, 9.18, 23.92], [8.6, 1.05, 24.28], [4.04, 7.82, 24.73], [1.26, 2.56, 24.84], [7.25, 6.56, 24.89], [8.01, 3.87, 24.71], [2.13, 3.82, 25.77], [3.19, 6.56, 25.72], [4.75, 4.55, 26.38], [1.16, 5.84, 24.84], [8.18, 5.37, 25.78], [4.84, 8.54, 26.11], [0.22, 1.96, 26.14], [0.55, 7.63, 25.86], [7.03, 8.99, 26.52], [8.11, 2.12, 26.18], [9.41, 9.23, 27.36], [6.46, 0.72, 26.62], [6.98, 4.54, 26.89], [9.95, 4.97, 26.04], [10.0, 7.58, 27.33], [8.43, 6.72, 27.1], [7.67, 5.51, 48.76], [6.62, 8.66, 48.37], [5.58, 6.57, 46.3], [8.72, 7.61, 46.3], [7.67, 5.52, 46.35], [6.62, 8.66, 44.25], [7.67, 5.52, 43.72], [6.63, 8.66, 41.32], [7.67, 5.52, 40.79], [8.72, 7.61, 38.73], [5.58, 6.56, 38.73], [6.63, 8.66, 38.73], [5.58, 1.33, 36.68], [6.63, 8.66, 36.15], [7.67, 5.52, 33.74], [6.63, 8.66, 33.21], [5.53, 6.61, 31.27], [8.76, 7.67, 31.18], [7.65, 5.52, 31.21], [6.39, 8.58, 29.22], [5.5, 1.04, 28.59], [9.77, 9.7, 48.76], [8.72, 2.38, 48.37], [7.67, 0.28, 46.3], [0.34, 1.33, 46.3], [9.76, 9.71, 46.35], [8.72, 2.38, 44.25], [9.77, 9.7, 43.72], [8.72, 2.38, 41.32], [9.77, 9.7, 40.79], [0.34, 1.33, 38.73], [7.67, 0.28, 38.73], [8.72, 2.38, 38.73], [7.67, 5.52, 36.68], [8.72, 2.38, 36.15], [9.77, 9.7, 33.74], [8.72, 2.38, 33.21], [7.74, 0.26, 31.09], [0.37, 1.33, 31.21], [9.78, 9.72, 31.44], [8.8, 2.45, 29.17], [7.53, 5.54, 28.81], [3.49, 7.61, 48.76], [2.44, 0.29, 48.37], [1.39, 8.66, 46.3], [4.53, 9.71, 46.3], [3.48, 7.61, 46.35], [2.44, 0.28, 44.25], [3.48, 7.61, 43.72], [2.44, 0.28, 41.32], [3.49, 7.61, 40.79], [4.53, 9.7, 38.73], [1.39, 8.66, 38.73], [2.44, 0.28, 38.73], [1.39, 3.42, 36.68], [2.44, 0.28, 36.15], [3.48, 7.61, 33.74], [2.44, 0.28, 33.21], [1.42, 8.7, 31.13], [4.49, 9.68, 31.25], [3.46, 7.58, 31.45], [2.65, 0.19, 29.11], [0.68, 3.84, 27.63], [5.58, 1.33, 48.76], [4.53, 4.48, 48.37], [3.48, 2.38, 46.3], [6.62, 3.42, 46.3], [5.58, 1.33, 46.35], [4.53, 4.47, 44.25], [5.58, 1.33, 43.72], [4.53, 4.47, 41.32], [5.58, 1.33, 40.79], [6.63, 3.42, 38.73], [3.48, 2.38, 38.73], [4.53, 4.47, 38.73], [3.48, 7.61, 36.68], [4.53, 4.47, 36.15], [5.58, 1.33, 33.74], [4.53, 4.47, 33.21], [3.41, 2.34, 31.12], [6.66, 3.37, 31.23], [5.59, 1.34, 31.14], [4.43, 4.52, 28.99], [3.58, 7.94, 27.91], [1.39, 3.42, 48.76], [0.34, 6.57, 48.37], [9.77, 4.47, 46.3], [2.44, 5.52, 46.3], [1.39, 3.42, 46.35], [0.34, 6.56, 44.25], [1.39, 3.42, 43.72], [0.34, 6.56, 41.32], [1.39, 3.42, 40.79], [2.44, 5.52, 38.73], [9.77, 4.47, 38.73], [0.34, 6.56, 38.73], [9.77, 9.7, 36.68], [0.34, 6.56, 36.15], [1.39, 3.42, 33.74], [0.35, 6.56, 33.21], [9.8, 4.44, 31.23], [2.43, 5.52, 31.2], [1.4, 3.44, 31.44], [0.49, 6.54, 29.2], [0.2, 0.42, 27.76]], "largest_force_eV_per_A": 0.069}, "notes_on_the_results": {"known_limit": "Our DFT code often warns that a k-mesh, which is shifted off Γ, lacks the crystal's symmetry. For 107 bulk crystals with that warning, the HSE06 gaps were within 0.1 eV of VASP's. Its effect on the slabs is untested. ", "warnings": ["Bi₄Ge₃O₁₂'s bare levels, and so the dipole, are those of its partly filled plane, and may be far from a real surface's. So may the line-up, where the crystals hardly bond.", "The slab of Ca₄As₂O carries a field, by which its levels are put 0.12 eV higher at the interface than in its middle. The values are less sure for that.", "The joined cell has rearranged, moving an atom of O in Bi₄Ge₃O₁₂ by 2.4 Å and an atom of Ca in Ca₄As₂O by 1.7 Å, and another search could end elsewhere.", "The crystals have begun to react or mix, and the values include that. These atoms have lost at least half of their shortest bonds to their own crystal, and are bonded to the other: 3 Ca of Ca₄As₂O (from O to O)."]}, "run_times": ["structure search with the learned potential PET-MAD and D3 (238 atoms): 1,055 s on 16 vCPUs (AMD EPYC).", "r²SCAN+rVV10 potentials and edges of a bulk crystal in our DFT code, 2 runs (7 to 38 atoms): 5 to 28 s each on 16 vCPUs (AMD EPYC).", "HSE06 band edges of a bulk crystal in our DFT code (38 atoms): 45 s on 60 vCPUs (AMD EPYC).", "HSE06 band edges of a bulk crystal in our DFT code (7 atoms): 9 s on 16 vCPUs (AMD EPYC).", "r²SCAN+rVV10 relaxation of a slab in our DFT code, 3 runs (105 to 238 atoms): 76 to 1,327 s each on 16 vCPUs (AMD EPYC, Intel Xeon).", "r²SCAN+rVV10 single point of a slab in our DFT code, 3 runs (105 to 238 atoms): 71 to 559 s each on 16 vCPUs (AMD EPYC, Intel Xeon)."]}